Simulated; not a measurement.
{"property": "segregation of a dopant, solute or vacancy to a planar fault", "host": "C", "host_structure": "diamond-cubic", "fault": "intrinsic stacking fault on (1 1 1)", "guest": "Bi on a site of C, neutral, with its carrier, as in a heavily doped crystal", "series": ["Guests on sites of C at the intrinsic stacking fault on (1 1 1) in diamond-cubic C"], "definition": "A segregation energy is that of the cell with the guest at a site, less that with it at the reference, 10.6 Å from the fault's middle. A negative one means that the fault binds the guest. The record is for this charge alone, which needn't be the stable one. The dopant's carrier stays in the cell, at 6.7×10²⁰ per cm³, so a shallow one stands for a heavily doped crystal, and not for a lone neutral dopant.", "method": "r²SCAN, with plane waves and PAW, in a fixed periodic cell of 264 sites, in which the faults lie 23 Å apart and the guest 8.7 Å from its images. The learned potential PET-MAD, which knows no charge, relaxed 24 starts, with the guest or its neighbours pushed off each site. r²SCAN relaxed every atom, from each ideal site, shaken and without symmetry. The plane waves faded out smoothly about a cutoff of 390 eV, with Gaussian smearing of 0.05 eV, and energies are taken to zero width. It was relaxed on 4×4×1 k-points, and its energy is on 8×8×2. The DFT code's search for lower electronic states ran on each final structure, and included magnetic ones. HSE06 and PBEsol repeated the main sites as single points on r²SCAN's structures, at 390 and 390 eV. The structures were scaled by 0.998 for PBEsol, which brings the pure host to that functional's own volume. HSE06 took the coarser mesh, and its energies add r²SCAN's change from that to the finer one. There is no spin–orbit coupling, and no vibration or temperature. Neighbours are listed out to 1.88 Å, or to 1.22 times the nearest one's distance if that is more.", "known_errors": "No segregation energy has been checked against a measurement. Wider or longer cells moved ten guests' energies by 0.003 eV (3%) on average, and at most by 0.019. A search with about three times the starts, and harder shakes, changed one of 32 cases drawn at random by over 0.01 eV: an interstitial H, by 0.08. None of those guests had a lone pair.", "segregation_energy_on_the_site_nearest_the_fault's_middle_eV": {"r2SCAN": -1.202, "HSE06": -1.139, "PBEsol": -1.102}, "sites": [{"height_ang": -0.26, "segregation_energy_eV": {"r2SCAN": -1.202, "HSE06": -1.139, "PBEsol": -1.102}, "r2SCAN": {"without_the_guest": {"stacking": "hexagonal", "neighbours_ang": "3 C at 1.544, 1 C at 1.564", "bader_charge_e": 0.0}, "neighbours_ang": "4 C at 1.980", "move_off_the_site_ang": 0.03, "bader_charge_e": 1.54, "moment_muB": 0.15, "segregation_on_the_coarser_mesh_eV": -1.202}}, {"height_ang": -1.82, "r2SCAN": {"without_the_guest": {"stacking": "hexagonal", "neighbours_ang": "3 C at 1.543, 1 C at 1.564", "bader_charge_e": -0.01}, "neighbours_ang": "4 C at 1.960", "move_off_the_site_ang": 0.0, "bader_charge_e": 1.52, "moment_muB": 0.14, "segregation_on_the_coarser_mesh_eV": -0.302}}, {"height_ang": -2.34, "segregation_energy_eV": {"r2SCAN": -0.654}, "r2SCAN": {"without_the_guest": {"stacking": "cubic", "neighbours_ang": "4 C at 1.542", "bader_charge_e": 0.01}, "neighbours_ang": "4 C at 1.978", "move_off_the_site_ang": 0.0, "bader_charge_e": 1.56, "moment_muB": 0.15, "segregation_on_the_coarser_mesh_eV": -0.654}}, {"height_ang": -3.88, "r2SCAN": {"without_the_guest": {"stacking": "cubic", "neighbours_ang": "4 C at 1.541", "bader_charge_e": 0.0}, "neighbours_ang": "1 C at 1.952, 3 C at 1.957", "move_off_the_site_ang": 0.04, "bader_charge_e": 1.54, "moment_muB": 0.13, "segregation_on_the_coarser_mesh_eV": 0.262}}, {"height_ang": -10.05, "segregation_energy_eV": {"r2SCAN": 0.001}, "r2SCAN": {"without_the_guest": {"stacking": "cubic", "neighbours_ang": "4 C at 1.541", "bader_charge_e": 0.0}, "neighbours_ang": "3 C at 1.960, 1 C at 1.979", "move_off_the_site_ang": 0.05, "bader_charge_e": 1.53, "moment_muB": 0.14, "segregation_on_the_coarser_mesh_eV": 0.001}}, {"height_ang": 10.56, "role": "the reference", "stands_at_eV": 0.0, "r2SCAN": {"without_the_guest": {"stacking": "cubic", "neighbours_ang": "4 C at 1.541", "bader_charge_e": 0.0}, "neighbours_ang": "3 C at 1.960, 1 C at 1.979", "move_off_the_site_ang": 0.05, "bader_charge_e": 1.53, "moment_muB": 0.14}}], "relaxation_volume_at_the_reference_from_the_cell's_pressure_r2SCAN_ang3": 20.7, "clean_fault_r2SCAN": {"energy_mJ_per_m2": 296, "expansion_along_the_normal_ang": 0.057, "volume_for_each_site_ang3": 5.65}, "perfect_crystal_r2SCAN": {"space_group": "Fd-3m (227)", "unstrained_cell_to_which_the_indices_refer": {"a_ang": 3.56, "b_ang": 3.56, "c_ang": 3.56, "alpha": 90.0, "beta": 90.0, "gamma": 90.0}, "bulk_modulus_at_fixed_shape_and_sites_GPa": 452, "unstrained_gap_eV": 4.36}, "structures_r2SCAN": {"about": "The atoms are those nearest the guest, in Å from it, with z along the fault's normal.", "cell_ang": [[7.551, -4.36, 0.0], [0.0, 8.72, 0.0], [0.0, 0.0, 22.665]], "at_a_height_of_-0.26_ang": ["Bi 0.000 0.000 0.000", "C 1.598 0.923 0.716", "C 0.000 -1.846 0.716", "C -1.598 0.923 0.716", "C 0.000 0.000 -1.981", "C 1.334 2.240 0.061", "C 2.607 0.035 0.061", "C -1.273 -2.275 0.061", "C 1.273 -2.275 0.061", "C -2.607 0.035 0.061", "C -1.334 2.240 0.061", "C 1.286 0.742 -2.162", "C 0.000 -1.485 -2.162", "C -1.286 0.742 -2.162", "C 0.000 0.000 2.638", "C 1.340 0.774 2.186", "C 0.000 -1.547 2.186", "C -1.340 0.774 2.186"], "at_the_reference": ["Bi 0.000 0.000 0.000", "C 1.579 0.912 -0.718", "C 0.000 -1.823 -0.718", "C -1.579 0.912 -0.718", "C 0.000 0.000 1.979", "C -1.284 -0.741 2.135", "C 1.284 -0.741 2.135", "C 0.000 1.483 2.135", "C 1.327 2.239 -0.073", "C 2.602 0.029 -0.073", "C -1.276 -2.268 -0.073", "C 1.276 -2.268 -0.073", "C -2.602 0.029 -0.073", "C -1.327 2.239 -0.073", "C 1.325 0.765 -2.183", "C 0.000 -1.530 -2.183", "C -1.325 0.765 -2.183"]}, "run_times": ["r²SCAN relaxation of the perfect crystal, in the DFT code (2 atoms): 6 s on 8 vCPUs (AMD EPYC).", "r²SCAN relaxation of a fault, with single points of it and of the perfect crystal, in the DFT code (22 atoms): 22 s on 16 vCPUs (AMD EPYC).", "a search of a guest's sites and forms on the learned potential PET-MAD (264 atoms): 276 s on 16 vCPUs (Intel Xeon).", "r²SCAN runs of the wide cell without a guest, in the DFT code, 2 runs (264 atoms): 53 to 174 s each on 16 vCPUs (AMD EPYC 9755).", "r²SCAN relaxation and single point of a guest at one site, in the DFT code, 2 runs (264 atoms): 2,101 to 2,387 s each on 16 vCPUs (AMD EPYC 9755, Intel Xeon 6975P-C).", "r²SCAN relaxation and single point of a guest at one site, in the DFT code (264 atoms): 146 s on one H100.", "r²SCAN relaxation and single point of a guest at one site, in the DFT code, in which at least one calculation stopped for want of memory, 3 runs (264 atoms): 3,304 to 4,285 s each on 16 vCPUs (AMD EPYC 9755, Intel Xeon 6975P-C).", "HSE06 single points on r²SCAN's structures, in the DFT code (264 atoms): 69 s on one H100.", "PBEsol search for the perfect crystal's volume, in the DFT code (2 atoms): 3 s on 8 vCPUs (AMD EPYC).", "PBEsol single points on r²SCAN's structures, in the DFT code, 2 runs (264 atoms): 532 to 542 s each on 16 vCPUs (AMD EPYC 9755).", "PBEsol single points on r²SCAN's structures, in the DFT code (264 atoms): 41 s on one H100."]}